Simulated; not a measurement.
{"formula": "CaY3Al2", "space_group": "Pmma", "property": "Bader charges", "method": {"name": "r²SCAN, with Bader's analysis of the density", "program": "our DFT code", "known_error": "In our tests on over 100 crystals, our DFT code's and VASP's mean charges of an element differed by 0.01 e in the median, and by about 0.3 e at most, in perchlorates, where our DFT code's match a calculation with all the electrons."}, "notes": ["Sites are numbered by element in the order of the structure's list, and are given only where an element's atoms differ by 0.05 e or more.", "A Bader charge is not an oxidation state: in a salt it's usually smaller, and in an alloy it also counts how the atoms share the space.", "Our own script averages the atoms' charges, and gives any maximum of the density on a bond between two like atoms of a non-metal or metalloid to those atoms.", "Electrons between the atoms, as in an electride, count as an atom's unless the density has a maximum there."], "caution": "The crystal's structure or ground state is in some doubt; see the notes after the results.", "values": {"mean_charges_e": {"Ca": 1.18, "Y": 1.21, "Al": -2.4}, "charges_of_unlike_sites_e": {"Y1": 1.17, "Y2": 1.23, "Y3": 1.24, "Al1": -2.37, "Al2": -2.44}, "mean_basin_volumes_Å3": {"Ca": 16.0, "Y": 20.5, "Al": 42.3}}, "structure": {"cell": {"a": 6.702, "b": 5.283, "c": 9.161}, "sites": [["Ca", "2a", 0, 0, 0], ["Y", "2d", 0, 0.5, 0.5], ["Y", "2e", 0.25, 0, 0.3312], ["Y", "2f", 0.25, 0.5, 0.8342], ["Al", "2e", 0.25, 0, 0.6618], ["Al", "2f", 0.25, 0.5, 0.1716]], "relaxed_in": "r²SCAN", "starting_structure": "a guess, made by putting other elements into a known structure and scaling its cell"}, "ground_state": {"method": "r²SCAN", "program": "our DFT code", "energy_above_hull_meV_per_atom": 28, "magnetic_order": "antiferromagnetic", "kind_of_order_is_decided_in_this_method": false}, "notes_on_the_results": {"notes": ["The remaining notes are on the crystal's structure and ground state.", "The crystal's relaxation began in space group Pmc2_1 with 12 atoms in the primitive cell, and ended within 0.03 Å of the higher symmetry of space group Pmma.", "The magnetic order is undecided, since the lowest states are too close to rank with confidence. DFT often gives a metal weak moments that the real one lacks, so this one's may not be real."]}, "run_times": {"this_property": ["Our DFT code, r²SCAN single point with Bader charges (24 atoms, 140 k-points, spin-polarised): 4.2 min on 16 vCPUs (AMD EPYC)."]}}